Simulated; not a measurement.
{"formula": "Tl2Cu2TiS4", "space_group": "P4_2/mcm", "property": "Bader charges", "method": {"name": "r²SCAN, with Bader's analysis of the density", "program": "our DFT code", "known_error": "In our tests on over 100 crystals, our DFT code's and VASP's mean charges of an element differed by 0.01 e in the median, and by about 0.3 e at most, in perchlorates, where our DFT code's match a calculation with all the electrons."}, "notes": ["A Bader charge is not an oxidation state: in a salt it's usually smaller, and in an alloy it also counts how the atoms share the space.", "Our own script averages the atoms' charges, and gives any maximum of the density on a bond between two like atoms of a non-metal or metalloid to those atoms.", "The values leave out spin–orbit coupling.", "The remaining notes are on the crystal's structure and ground state.", "r²SCAN puts Cu's and Ag's filled d levels too high, so such a compound's gap is typically 0.6 to 1.1 eV too narrow, and can close.", "With spin–orbit coupling a gap in r²SCAN is usually too narrow, so it needn't be nearer the real one than the gap without."], "structure": {"cell": {"a": 5.533, "c": 13.04}, "sites": [["Tl", "4i", 0.2486, 0.2486, 0], ["Cu", "4e", 0, 0.5, 0.25], ["Ti", "2b", 0, 0, 0.25], ["S", "8o", 0.2401, 0.2401, 0.3479]], "relaxed_in": "r²SCAN", "starting_structure": "a guess, made by putting other elements into another crystal's structure, and relaxing or resizing it with learned potentials"}, "values": {"mean_charges_e": {"Tl": 0.65, "Cu": 0.48, "Ti": 1.69, "S": -0.99}, "mean_basin_volumes_Å3": {"Tl": 29.0, "Cu": 13.6, "Ti": 9.4, "S": 26.3}}, "ground_state": {"method": "r²SCAN", "program": "our DFT code", "energy_above_hull_meV_per_atom": 0, "magnetic_order": "none"}, "run_times": {"this_property": ["Our DFT code, r²SCAN single point with Bader charges (18 atoms, 100 k-points): 19 s on 4 vCPUs (AMD EPYC)."]}}